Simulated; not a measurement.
{"formula": "Fr2InGaCl6", "space_group": "Fm-3m", "property": "effective masses", "method": {"name": "r²SCAN+rVV10 without spin–orbit coupling or phonons, as the bare bands' conductivity masses, averaged over each edge's carriers at 300 K", "program": "The DFT code and BoltzTraP2 26.3.1", "known_error": "In our tests against HSE06 with spin–orbit coupling, r²SCAN's mean masses were 8% off for the electrons of 12 semiconductors and 13% off for the holes of nine, which were mostly too light."}, "notes": ["The distance to the next band is the least at one k-point, among the states within 0.1 eV of the edge.", "The remaining notes are on the crystal's structure and ground state.", "Nearly all the compounds of Fr from which the hull is built are copies of like elements' compounds, so a missing competing phase is likelier than usual.", "The gap of a halide in r²SCAN+rVV10 is typically 25 to 35% too narrow, by our tests."], "structure": {"cell": {"a": 10.719}, "sites": [["Fr", "8c", 0.25, 0.25, 0.25], ["In", "4a", 0, 0, 0], ["Ga", "4b", 0.5, 0.5, 0.5], ["Cl", "24e", 0.2362, 0, 0]], "relaxed_in": "r²SCAN+rVV10", "starting_structure": "a guess, made by putting other elements into another crystal's structure, with its cell estimated from like compounds, by learned potentials and a fit to DFT's volumes"}, "values": {"electron_mass_mₑ": 0.36, "electron_density_of_states_mass_mₑ": 0.91, "effective_density_of_conduction_states_at_300_K_per_cm3": 2.2e+19, "conduction_bottom_at": "L", "distance_to_the_next_conduction_band_eV": 3.04, "hole_mass_mₑ": 0.73, "hole_density_of_states_mass_mₑ": 3.8, "effective_density_of_valence_states_at_300_K_per_cm3": 1.9e+20, "valence_top_at": "X", "distance_to_the_next_valence_band_eV": 1.76}, "ground_state": {"method": "r²SCAN+rVV10", "program": "dft", "energy_above_hull_meV_per_atom": 40, "magnetic_order": "none"}, "run_times": {"this_property": ["r²SCAN+rVV10 single point with band energies (10 atoms, 3×3×3 k-mesh, bands at 16 k-points): 27 s on 4 vCPUs (Intel Xeon).", "r²SCAN+rVV10 single point with band energies, 5 runs (10 atoms, 3×3×3 k-mesh): from 12 s (bands at 82 k-points) to 50 s (bands at 320 k-points) on 16 vCPUs (Intel Xeon), summing to 2.5 min.", "BoltzTraP2, band interpolation and Boltzmann transport (10 atoms, 2 bands, 503 irreducible k-points): 9 s on 4 vCPUs (Intel Xeon).", "Together these used 42 vCPU-minutes."]}}